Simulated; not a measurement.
{"material": "Fm-3m CdO(100) on P-4m2 AlInP₂(100) [zincblende (110)]", "family": "junctions of semiconductors and insulators", "design": {"substrate": "AlInP2", "film": "CdO", "fit": 1}, "method": "One abrupt interface between two stoichiometric slabs in vacuum, at 0 K, with the film strained to the substrate. Indices are on the axes of each space group's standard setting. Each crystal was relaxed beforehand in r²SCAN+rVV10 in VASP. The learned potential PET-MAD ranked its faces and endings, and with D3 chose the arrangement, and but for magnetic metals and some other magnets set the film's thinning and inner displacements and each slab's far face, which DFT holds as they are. r²SCAN+rVV10 in our DFT code (PAW, 480 eV, dipole correction) relaxed up to 6 Å on each side of the interface, and the same atoms of each slab alone, for up to three pairs of endings. The values are those of the pair with the highest work of separation less the cost of its two cuts, which is the potential's less what the bare slabs gain in DFT. Band edges are those of the unstrained bulk crystals in HSE06, plus any spin–orbit shift from r²SCAN in VASP, lined up by the atoms' potentials in each slab's middle, and followed to the interface along any field there.", "check_against_measurements": {"summary": "The valence offsets were compared with published measurements on 103 pairs, whatever face was measured, and the conduction offsets on 40, many of them derived from measured gaps. They were 0.91 and 0.93 eV off (root mean square). Half of the valence offsets were within 0.38 eV, but 19 missed by over 1 eV, and the worst by 3.9 eV. Sorted afterwards, those with a face that is said to be made neutral by a partly filled plane, or with a warning of a field, did no better than predicting no change, and those with a gap of over 6 eV were about 1.2 eV off. The work and the dipole are unchecked. About a fifth of the library was added after this comparison: most of its magnets, ordered alloys and semimetals, every crystal of over 24 atoms, and those with Pr, Nd or a noble gas.", "properties": {"valence offset": {"bar": "missed, with a mean error in a change of 0.92 eV, against a bar of 0.35 and 1.76 for predicting no change", "least_change_taken_as_resolved": "0.95 eV"}, "conduction offset": {"bar": "missed, with a mean error in a change of 0.70 eV, against a bar of 0.35 and 1.42 for predicting no change", "least_change_taken_as_resolved": "0.95 eV"}}}, "known_limit": "Our DFT code often warns that a k-mesh, which is shifted off Γ, lacks the crystal's symmetry. For 107 bulk crystals with that warning, the HSE06 gaps were within 0.1 eV of VASP's. Its effect on the slabs is untested.", "warnings": ["Under this face, AlInP₂'s ordered cell has planes with unlike shares of In and Al, where a random alloy's are alike. So its bare levels and the values belong to this ordering and ending, and needn't be the alloy's.", "AlInP₂ is a small ordered cell, which stands for a crystal whose mixed atoms are usually disordered. Its gap and band edges may differ from a random one's by a few tenths of an eV.", "Nothing tests how far the two crystals would react in time, or whether this interface could be grown. Other faces, endings or oxygen contents can give very different values."], "caution": "Some of these results are doubtful; see the notes after them.", "substrate": {"formula": "AlInP2", "space_group": "P-4m2", "lattice_lengths_A": [4.0, 4.0, 5.688], "face": "(100)", "cells_in_the_ending": 1, "outer_planes_before_relaxing": "AlP, InP at 2.0 Å", "on_the_relaxed_bare_face": "each element's outermost atom lies at a depth of 0.0 Å for P, 0.7 Å for Al and 2.1 Å for In", "hse06_gap_eV": 2.19, "r2scan_rvv10_gap_without_spin_orbit_coupling_eV": 1.84, "spin_orbit_coupling_included": true, "bare_ionisation_energy_eV": 5.94, "bare_electron_affinity_eV": 3.76}, "film": {"formula": "CdO", "space_group": "Fm-3m", "lattice_lengths_A": [4.706, 4.706, 4.706], "face": "(100)", "cells_in_the_ending": 1, "outer_planes_before_relaxing": "CdO, CdO at 2.4 Å", "on_the_relaxed_bare_face": "each element's outermost atom lies at a depth of 0.0 Å for O and 0.0 Å for Cd", "note": "The lattice lengths are the unstrained crystal's, and the bare levels the strained film's.", "hse06_gap_eV": 0.88, "r2scan_rvv10_gap_without_spin_orbit_coupling_eV": 0.06, "spin_orbit_coupling_included": true, "bare_ionisation_energy_eV": 5.65, "bare_electron_affinity_eV": 4.78}, "fit": "6 cells of CdO(100) on 3 of AlInP₂(100), with [011] along [011], in 68.2 Å² and 180 atoms; the film is strained by +4.5% and −1.7% in the plane and −1.2% along its normal", "values": {"valence_offset_eV": -0.87, "conduction_offset_eV": -2.18, "work_of_separation_J_per_m2": 1.48, "shortest_distance_across_A": 1.69, "interface_dipole_eV": -1.16, "alignment": "staggered (type II), with the lower conduction edge in CdO and the higher valence edge in AlInP₂"}, "standard_errors": {"valence_offset_eV": 0.2, "conduction_offset_eV": 0.2, "interface_dipole_eV": 0.2}, "definitions": {"valence_offset_eV": "The film's valence edge less the substrate's.", "conduction_offset_eV": "The film's conduction edge less the substrate's.", "work_of_separation_J_per_m2": "The energy to part the interface into two relaxed slabs, with the film still strained.", "shortest_distance_across_A": "The shortest distance between an atom of the substrate and one of the film.", "interface_dipole_eV": "How far joining raises the film's levels against the substrate's, from where a common vacuum level puts them.", "standard_errors": "Rough allowances for tied endings, a field in a slab, charge in r²SCAN's bands or a semimetal's gap on the k-mesh. They aren't statistical, and leave out the method's own error."}, "search": ["the learned potential PET-MAD, with D3's dispersion, relaxed 32 placings of 2 pairs of endings, and has a work of separation of 1.55 J/m² for this one", "AlInP₂ ends, before relaxing and in one cell of its face, in AlP, InP at 2.0 Å", "CdO ends, before relaxing and in one cell of its face, in CdO, CdO at 2.4 Å", "AlInP₂'s indices are on its ordered cell's axes, and its (100) is the (110) face of its parent zincblende"], "other_endings": ["in the same DFT with AlInP₂ ending in InP, AlP at 2.0 Å, which ranks 0.66 J/m² behind: valence offset −1.25 eV, conduction offset −2.56 eV, dipole −1.37 eV and work of separation 0.83 J/m², with a bare ionisation energy of 5.78 eV for AlInP₂ and O–In nearest across (its joined cell's furthest atom, of O, moved 0.80 Å; less sure, for a field in a slab and charge in r²SCAN's own bands)"], "bonding": "shortest distance across 1.69 Å (O–P, the film's atom first); contacts within 1.17 times their covalent radii and 0.7 Å of both atoms' shortest: O–P 1.5 per nm² at 1.69 Å, O–Al 4.4 per nm² at 1.77–1.78 Å, Cd–P 2.9 per nm² at 2.58–2.79 Å", "structure": {"cell_A": [[4.0, 5.688, 0.0], [-7.999, 5.688, 0.0], [0.0, 0.0, 56.0]], "symbols": "In P Al P In P Al P In P Al P In P Al P In P Al P In P Al P In P Al P In P Al P In P Al P In P Al P In P Al P In P Al P In P Al P In P Al P In P Al P Cd O Cd O Cd O Cd O Cd O Cd O Cd O Cd O Cd O Cd O Cd O Cd O Cd O Cd O Cd O Cd O Cd O Cd O Cd O Cd O Cd O Cd O Cd O Cd O Cd O Cd O Cd O Cd O Cd O Cd O Cd O Cd O Cd O Cd O Cd O Cd O Cd O Cd O Cd O Cd O Cd O Cd O Cd O Cd O Cd O Cd O Cd O Cd O Cd O Cd O Cd O Cd O Cd O Cd O Cd O Cd O Cd O Cd O Cd O Cd O", "substrate_atoms": 60, "positions_from_the_learned_potential_A": [[-4.01, 5.27, 7.91], [-2.0, 9.63, 7.33], [-2.0, 8.51, 9.41], [-4.0, 7.22, 9.46], [-4.0, 5.67, 11.5], [-2.0, 9.79, 11.46], [-2.0, 8.53, 13.47], [-4.0, 7.24, 13.47], [-4.0, 5.69, 15.47], [-2.0, 9.83, 15.47], [-2.0, 8.53, 17.47], [-4.0, 7.24, 17.47], [-4.0, 5.69, 19.47], [-2.0, 9.83, 19.47], [-2.0, 8.53, 21.45], [-3.99, 7.23, 21.5], [-3.97, 5.68, 23.52], [-2.01, 9.9, 23.38], [-1.92, 8.66, 25.35], [-3.96, 7.37, 25.44], [-4.01, 10.95, 7.91], [1.99, 3.94, 7.33], [-6.0, 8.51, 9.41], [-0.0, 1.53, 9.46], [-4.0, 11.36, 11.5], [2.0, 4.11, 11.46], [-6.0, 8.53, 13.47], [0.0, 1.55, 13.47], [0.0, 0.0, 15.47], [2.0, 4.14, 15.47], [-6.0, 8.53, 17.47], [0.0, 1.55, 17.47], [0.0, 0.0, 19.47], [2.0, 4.14, 19.47], [-5.98, 8.54, 21.46], [-0.0, 1.6, 21.44], [0.01, 0.08, 23.44], [2.03, 4.21, 23.41], [1.96, 2.92, 25.36], [0.08, 1.56, 25.45], [-0.01, 5.27, 7.91], [-2.0, 3.94, 7.33], [-2.0, 2.82, 9.41], [-0.0, 7.22, 9.46], [0.0, 5.67, 11.5], [-2.0, 4.11, 11.46], [-2.0, 2.84, 13.47], [0.0, 7.24, 13.47], [0.0, 5.69, 15.47], [-2.0, 4.14, 15.47], [-2.0, 2.84, 17.47], [0.0, 7.24, 17.47], [0.0, 5.69, 19.47], [-2.0, 4.14, 19.47], [-2.04, 2.82, 21.47], [-0.03, 7.21, 21.48], [-0.09, 5.56, 23.41], [-2.06, 4.04, 23.52], [-2.11, 2.6, 25.44], [-0.11, 7.11, 25.36], [-0.04, 0.43, 48.66], [1.62, 5.64, 48.67], [1.62, 5.64, 46.37], [-0.05, 0.43, 46.36], [-0.05, 0.42, 44.06], [1.62, 5.64, 44.06], [1.62, 5.64, 41.74], [-0.05, 0.42, 41.74], [-0.05, 0.42, 39.42], [1.62, 5.64, 39.42], [1.62, 5.64, 37.09], [-0.05, 0.42, 37.09], [-0.05, 0.42, 34.77], [1.62, 5.64, 34.77], [1.62, 5.64, 32.44], [-0.05, 0.42, 32.44], [-0.07, 0.41, 30.22], [1.61, 5.7, 30.13], [1.62, 5.69, 27.71], [3.75, 5.81, 28.1], [-5.38, 4.22, 48.66], [-3.71, 9.43, 48.67], [-3.71, 9.43, 46.37], [-5.38, 4.22, 46.36], [-5.38, 4.22, 44.06], [-3.71, 9.43, 44.06], [-3.71, 9.43, 41.74], [-5.38, 4.22, 41.74], [-5.38, 4.22, 39.42], [-3.71, 9.43, 39.42], [-3.71, 9.43, 37.09], [-5.38, 4.22, 37.09], [-5.38, 4.22, 34.77], [-3.71, 9.43, 34.77], [-3.71, 9.43, 32.44], [-5.38, 4.22, 32.44], [-5.42, 4.25, 30.15], [-3.77, 9.19, 30.05], [-3.95, 9.28, 27.81], [-1.89, 9.5, 26.94], [-2.71, 2.32, 48.66], [-1.05, 7.53, 48.67], [-1.05, 7.53, 46.37], [-2.71, 2.32, 46.36], [-2.71, 2.32, 44.06], [-1.05, 7.53, 44.06], [-1.05, 7.53, 41.74], [-2.71, 2.32, 41.74], [-2.71, 2.32, 39.42], [-1.05, 7.53, 39.42], [-1.05, 7.53, 37.09], [-2.71, 2.32, 37.09], [-2.71, 2.32, 34.77], [-1.05, 7.53, 34.77], [-1.05, 7.53, 32.44], [-2.71, 2.32, 32.44], [-2.65, 2.37, 30.18], [-1.0, 7.72, 29.95], [-0.64, 7.63, 27.8], [-2.37, 3.03, 27.16], [1.95, 3.27, 48.66], [-0.38, 2.79, 48.67], [-0.38, 2.79, 46.37], [1.95, 3.27, 46.36], [1.95, 3.27, 44.06], [-0.38, 2.79, 44.06], [-0.38, 2.79, 41.74], [1.95, 3.27, 41.74], [1.95, 3.27, 39.42], [-0.38, 2.79, 39.42], [-0.38, 2.79, 37.09], [1.95, 3.27, 37.09], [1.95, 3.27, 34.77], [-0.38, 2.79, 34.77], [-0.38, 2.79, 32.44], [1.95, 3.27, 32.44], [1.95, 3.24, 30.19], [-0.32, 2.79, 30.06], [-0.2, 2.92, 27.81], [1.95, 3.53, 27.05], [-3.38, 7.06, 48.66], [-5.71, 6.59, 48.67], [-5.71, 6.59, 46.37], [-3.38, 7.06, 46.36], [-3.38, 7.06, 44.06], [-5.71, 6.59, 44.06], [-5.71, 6.59, 41.74], [-3.38, 7.06, 41.74], [-3.38, 7.06, 39.42], [-5.71, 6.59, 39.42], [-5.71, 6.59, 37.09], [-3.38, 7.06, 37.09], [-3.38, 7.06, 34.77], [-5.71, 6.59, 34.77], [-5.71, 6.59, 32.44], [-3.38, 7.06, 32.44], [-3.41, 6.98, 30.16], [-5.69, 6.52, 29.81], [-6.17, 6.15, 27.49], [-4.02, 6.73, 27.01], [-0.71, 5.17, 48.66], [-3.05, 4.69, 48.67], [-3.05, 4.69, 46.37], [-0.71, 5.17, 46.36], [-0.71, 5.16, 44.06], [-3.05, 4.69, 44.06], [-3.05, 4.69, 41.74], [-0.71, 5.16, 41.74], [-0.71, 5.16, 39.42], [-3.05, 4.69, 39.42], [-3.05, 4.69, 37.09], [-0.71, 5.16, 37.09], [-0.71, 5.16, 34.77], [-3.05, 4.69, 34.77], [-3.05, 4.69, 32.44], [-0.71, 5.16, 32.44], [-0.66, 5.21, 30.22], [-3.1, 4.7, 29.96], [-2.73, 5.08, 27.73], [-0.53, 5.22, 28.04]], "relaxed_positions_A": [[-4.01, 5.27, 7.91], [-2.0, 9.63, 7.33], [-2.0, 8.51, 9.41], [-4.0, 7.22, 9.46], [-4.0, 5.67, 11.5], [-2.0, 9.79, 11.46], [-2.0, 8.53, 13.47], [-4.0, 7.24, 13.47], [-4.0, 5.69, 15.47], [-2.0, 9.83, 15.47], [-2.0, 8.53, 17.47], [-4.0, 7.24, 17.47], [-4.0, 5.69, 19.47], [-2.0, 9.83, 19.47], [-2.0, 8.53, 21.45], [-4.0, 7.23, 21.5], [-3.98, 5.67, 23.51], [-2.03, 9.89, 23.4], [-1.94, 8.64, 25.38], [-3.98, 7.35, 25.44], [-4.01, 10.95, 7.91], [1.99, 3.94, 7.33], [-6.0, 8.51, 9.41], [-0.0, 1.53, 9.46], [-4.0, 11.36, 11.5], [2.0, 4.11, 11.46], [-6.0, 8.53, 13.47], [0.0, 1.55, 13.47], [0.0, 0.0, 15.47], [2.0, 4.14, 15.47], [-6.0, 8.53, 17.47], [0.0, 1.55, 17.47], [0.0, 0.0, 19.47], [2.0, 4.14, 19.47], [-5.99, 8.54, 21.46], [-0.01, 1.59, 21.44], [0.0, 0.07, 23.44], [2.02, 4.21, 23.41], [1.95, 2.93, 25.37], [0.07, 1.55, 25.47], [-0.01, 5.27, 7.91], [-2.0, 3.94, 7.33], [-2.0, 2.82, 9.41], [-0.0, 7.22, 9.46], [0.0, 5.67, 11.5], [-2.0, 4.11, 11.46], [-2.0, 2.84, 13.47], [0.0, 7.24, 13.47], [0.0, 5.69, 15.47], [-2.0, 4.14, 15.47], [-2.0, 2.84, 17.47], [0.0, 7.24, 17.47], [0.0, 5.69, 19.47], [-2.0, 4.14, 19.47], [-2.04, 2.83, 21.47], [-0.03, 7.21, 21.48], [-0.09, 5.58, 23.42], [-2.06, 4.04, 23.51], [-2.1, 2.64, 25.46], [-0.1, 7.11, 25.39], [-0.01, 0.41, 48.74], [1.65, 5.62, 48.76], [1.65, 5.62, 46.45], [-0.02, 0.41, 46.44], [-0.02, 0.41, 44.15], [1.65, 5.62, 44.15], [1.65, 5.62, 41.82], [-0.02, 0.41, 41.82], [-0.02, 0.41, 39.5], [1.65, 5.62, 39.5], [1.65, 5.62, 37.17], [-0.02, 0.41, 37.17], [-0.02, 0.41, 34.85], [1.65, 5.62, 34.85], [1.65, 5.62, 32.52], [-0.02, 0.41, 32.52], [-0.03, 0.39, 30.28], [1.64, 5.64, 30.22], [1.63, 5.69, 27.76], [3.76, 5.82, 28.15], [-5.35, 4.2, 48.74], [-3.68, 9.42, 48.76], [-3.68, 9.42, 46.45], [-5.35, 4.2, 46.44], [-5.35, 4.2, 44.15], [-3.68, 9.42, 44.15], [-3.68, 9.42, 41.82], [-5.35, 4.2, 41.82], [-5.35, 4.2, 39.5], [-3.68, 9.42, 39.5], [-3.68, 9.42, 37.17], [-5.35, 4.2, 37.17], [-5.35, 4.2, 34.85], [-3.68, 9.42, 34.85], [-3.68, 9.42, 32.52], [-5.35, 4.2, 32.52], [-5.38, 4.25, 30.23], [-3.71, 9.23, 30.15], [-3.97, 9.25, 27.91], [-1.93, 9.44, 26.97], [-2.68, 2.31, 48.74], [-1.02, 7.52, 48.76], [-1.01, 7.52, 46.45], [-2.68, 2.31, 46.44], [-2.68, 2.31, 44.15], [-1.02, 7.52, 44.15], [-1.02, 7.52, 41.82], [-2.68, 2.31, 41.82], [-2.68, 2.31, 39.5], [-1.02, 7.52, 39.5], [-1.02, 7.52, 37.17], [-2.68, 2.31, 37.17], [-2.68, 2.31, 34.85], [-1.02, 7.52, 34.85], [-1.02, 7.52, 32.52], [-2.68, 2.31, 32.52], [-2.63, 2.34, 30.26], [-0.97, 7.69, 30.03], [-0.58, 7.67, 27.86], [-2.34, 3.12, 27.15], [1.99, 3.26, 48.74], [-0.35, 2.78, 48.76], [-0.35, 2.78, 46.45], [1.98, 3.26, 46.44], [1.98, 3.25, 44.15], [-0.35, 2.78, 44.15], [-0.35, 2.78, 41.82], [1.98, 3.25, 41.82], [1.98, 3.25, 39.5], [-0.35, 2.78, 39.5], [-0.35, 2.78, 37.17], [1.98, 3.25, 37.17], [1.98, 3.25, 34.85], [-0.35, 2.78, 34.85], [-0.35, 2.78, 32.52], [1.98, 3.25, 32.52], [1.97, 3.22, 30.26], [-0.32, 2.78, 30.14], [-0.19, 2.92, 27.89], [1.95, 3.56, 27.03], [-3.35, 7.05, 48.74], [-5.68, 6.57, 48.76], [-5.68, 6.57, 46.45], [-3.35, 7.05, 46.44], [-3.35, 7.05, 44.15], [-5.68, 6.57, 44.15], [-5.68, 6.57, 41.82], [-3.35, 7.05, 41.82], [-3.35, 7.05, 39.5], [-5.68, 6.57, 39.5], [-5.68, 6.57, 37.17], [-3.35, 7.05, 37.17], [-3.35, 7.05, 34.85], [-5.68, 6.57, 34.85], [-5.68, 6.57, 32.52], [-3.35, 7.05, 32.52], [-3.37, 7.0, 30.24], [-5.66, 6.53, 29.91], [-6.17, 6.09, 27.53], [-4.07, 6.69, 27.0], [-0.68, 5.15, 48.74], [-3.02, 4.68, 48.76], [-3.01, 4.68, 46.45], [-0.68, 5.15, 46.44], [-0.68, 5.15, 44.15], [-3.02, 4.68, 44.15], [-3.02, 4.68, 41.82], [-0.68, 5.15, 41.82], [-0.68, 5.15, 39.5], [-3.02, 4.68, 39.5], [-3.02, 4.68, 37.17], [-0.68, 5.15, 37.17], [-0.68, 5.15, 34.85], [-3.02, 4.68, 34.85], [-3.02, 4.68, 32.52], [-0.68, 5.15, 32.52], [-0.64, 5.2, 30.28], [-3.05, 4.69, 30.07], [-2.7, 5.13, 27.83], [-0.51, 5.24, 28.1]], "largest_force_eV_per_A": 0.045}, "notes_on_the_results": {"warnings": ["The slab of CdO carries a field, by which its levels are put 0.54 eV lower at the interface than in its middle. The values are less sure for that.", "r²SCAN all but closes CdO's gap, so its edges are less sure.", "In r²SCAN's narrower gaps the two crystals' bands overlap, so charge that passes between them may make the offsets too small."]}, "run_times": ["structure search with the learned potential PET-MAD and D3 (180 atoms): 252 s on 16 vCPUs (Intel Xeon).", "r²SCAN+rVV10 potentials and edges of a bulk crystal in our DFT code, 2 runs (2 to 4 atoms): 5 to 6 s each on 16 vCPUs (AMD EPYC).", "HSE06 band edges of a bulk crystal in our DFT code, 2 runs (2 to 4 atoms): 5 to 7 s each on 16 vCPUs (AMD EPYC).", "r²SCAN+rVV10 relaxation of a slab in our DFT code, 5 runs (60 to 180 atoms): 28 to 333 s each on 16 vCPUs (AMD EPYC).", "r²SCAN+rVV10 single point of a slab in our DFT code, 5 runs (60 to 180 atoms): 18 to 306 s each on 16 vCPUs (AMD EPYC, Intel Xeon)."]}